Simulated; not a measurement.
{"series": "Ordered monolayers: R = 12,12,12-trifluorododecyl; bare TiN(100); 4.48 molecules per nm²", "what_changes": "the head", "about": "These values are gathered from the members' own records, and the series may have further members that aren't given here. A pair of members is compared in the methods that have both. The methods disagree on it if two put it in opposite orders, each by more than any stated margin, and it's otherwise too close to tell if one is within that margin. Signs are counted likewise. A percentage is null where the mean size is within the margin. Agreement between methods doesn't show that they're right.", "quantities": [{"quantity": "the energy of the equation, per molecule, in eV", "methods_and_checks": ["Plane-wave PAW DFT in VASP 6.6.1, at 0 K with no vibrations. rev-vdW-DF2 relaxed the structures, and r²SCAN+rVV10, optB88-vdW and BEEF-vdW are single points on those. These calculations missed our marks against measured monolayers, as their changes of work function are off by 69 to 87%, mostly too negative, and their energies are unchecked. A second, harder search of 55 random layers found a packing over 0.1 eV lower for 3 of them, by up to 0.3 eV (16%). It moved their changes of work function, which depend strongly on the packing, by about 0.14 eV (12%) on average, and by up to 1.6 eV."], "members": [{"member": "R–COOH → RCOO* + ½ H₂", "rev-vdW-DF2": -3.25, "r²SCAN+rVV10": -3.54, "optB88-vdW": -3.88, "BEEF-vdW": -2.88}, {"member": "R–PO(OH)₂ → RPO₃H* + ½ H₂", "rev-vdW-DF2": -3.99, "r²SCAN+rVV10": -4.4, "optB88-vdW": -4.66, "BEEF-vdW": -3.37}, {"member": "R–SH → RS* + ½ H₂", "rev-vdW-DF2": -2.13, "r²SCAN+rVV10": -2.34, "optB88-vdW": -2.66, "BEEF-vdW": -1.64}], "agreement": {"margin": 0.1, "all methods": {"on_each_member's_sign": {"agree": 3, "disagree": 0}, "on_each_pair's_order": {"agree": 3, "disagree": 0}}, "r²SCAN+rVV10 against rev-vdW-DF2": {"on_each_member's_sign": {"agree": 3, "disagree": 0}, "on_each_pair's_order": {"agree": 3, "disagree": 0}, "mean_difference": -0.303, "mean_absolute_difference_as_percent_of_the_mean_size": 9.7, "mean_absolute_difference_in_changes_between_members_as_percent_of_their_mean_size": 10.8}, "optB88-vdW against rev-vdW-DF2": {"on_each_member's_sign": {"agree": 3, "disagree": 0}, "on_each_pair's_order": {"agree": 3, "disagree": 0}, "mean_difference": -0.61, "mean_absolute_difference_as_percent_of_the_mean_size": 19.5, "mean_absolute_difference_in_changes_between_members_as_percent_of_their_mean_size": 7.5}, "BEEF-vdW against rev-vdW-DF2": {"on_each_member's_sign": {"agree": 3, "disagree": 0}, "on_each_pair's_order": {"agree": 3, "disagree": 0}, "mean_difference": 0.493, "mean_absolute_difference_as_percent_of_the_mean_size": 15.8, "mean_absolute_difference_in_changes_between_members_as_percent_of_their_mean_size": 13.4}}}, {"quantity": "the change of work function, in eV", "methods_and_checks": ["Plane-wave PAW DFT in VASP 6.6.1, at 0 K with no vibrations. rev-vdW-DF2 relaxed the structures, and r²SCAN+rVV10, optB88-vdW and BEEF-vdW are single points on those. These calculations missed our marks against measured monolayers, as their changes of work function are off by 69 to 87%, mostly too negative, and their energies are unchecked. A second, harder search of 55 random layers found a packing over 0.1 eV lower for 3 of them, by up to 0.3 eV (16%). It moved their changes of work function, which depend strongly on the packing, by about 0.14 eV (12%) on average, and by up to 1.6 eV."], "members": [{"member": "R–COOH → RCOO* + ½ H₂", "rev-vdW-DF2": 1.57, "r²SCAN+rVV10": 1.71, "optB88-vdW": 1.63, "BEEF-vdW": 1.73}, {"member": "R–PO(OH)₂ → RPO₃H* + ½ H₂", "rev-vdW-DF2": 2.28, "r²SCAN+rVV10": 2.46, "optB88-vdW": 2.34, "BEEF-vdW": 2.44}, {"member": "R–SH → RS* + ½ H₂", "rev-vdW-DF2": 2.75, "r²SCAN+rVV10": 2.98, "optB88-vdW": 2.81, "BEEF-vdW": 2.91}], "agreement": {"margin": 0.3, "all methods": {"on_each_member's_sign": {"agree": 3, "disagree": 0}, "on_each_pair's_order": {"agree": 3, "disagree": 0}}, "r²SCAN+rVV10 against rev-vdW-DF2": {"on_each_member's_sign": {"agree": 3, "disagree": 0}, "on_each_pair's_order": {"agree": 3, "disagree": 0}, "mean_difference": 0.183, "mean_absolute_difference_as_percent_of_the_mean_size": 8.3, "mean_absolute_difference_in_changes_between_members_as_percent_of_their_mean_size": 7.6}, "optB88-vdW against rev-vdW-DF2": {"on_each_member's_sign": {"agree": 3, "disagree": 0}, "on_each_pair's_order": {"agree": 3, "disagree": 0}, "mean_difference": 0.06, "mean_absolute_difference_as_percent_of_the_mean_size": 2.7, "mean_absolute_difference_in_changes_between_members_as_percent_of_their_mean_size": 0.0}, "BEEF-vdW against rev-vdW-DF2": {"on_each_member's_sign": {"agree": 3, "disagree": 0}, "on_each_pair's_order": {"agree": 3, "disagree": 0}, "mean_difference": 0.16, "mean_absolute_difference_as_percent_of_the_mean_size": 7.3, "mean_absolute_difference_in_changes_between_members_as_percent_of_their_mean_size": 0.0}}}]}